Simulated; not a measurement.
{"film": "amorphous In–Ga–Zn oxide (In:Ga:Zn = 4:1:1)", "defect": "an added N₂ molecule", "series": "N₂ molecules in amorphous In–Ga–Zn oxide (In:Ga:Zn = 4:1:1), from site to site", "method": "Plane-wave PAW DFT in our DFT code, at the one k-point (¼, ¼, ¼) and at the film's own fixed lattice. r²SCAN found the structures, with the middle of a smooth cutoff at 330 eV in the searches and then at 540 eV. HSE06, DD-PBE0 and HISS are single points at those structures, at 510 eV. DD-PBE0 has 1/ε∞ = 0.257 of exact exchange, by the film's calculated ε∞, and HISS is a double range-separated hybrid. An even number of electrons was relaxed without spin, and then tested for a lower magnetic state in r²SCAN, but not in the hybrids. \"HSE06, relaxed\" is no single point, but has each structure converged again in HSE06. At each charge DFT relaxed starting structures about the site. Where a first round of those gave a form of the wanted sort, with an even number of electrons, a learned potential proposed more. The lowest form of that sort was taken, which needn't be the lowest in the cell. Where hops were searched, it then settled, step by step, into any lower minimum that it reaches with its charge kept, either over less than 0.2 eV or, if that minimum is no hop away, by a way no higher than its lowest hop. The film wasn't annealed about it. Only whole, neutral N₂ was searched. The first starts lay within about 3.5 Å of the chosen O, and were followed wherever they relaxed to. No dispersion correction was added, which would lower a molecule's energy in the film. Its turning and rattling are treated as harmonic vibrations, which is crude in a wide void. A hop moves the defect by over 1.5 Å, or changes which anions are bonded to each other. It keeps its charge all the way, and in r²SCAN has a barrier back of at least 0.15 eV. Ways on which the charge leaves for a band weren't aimed at, and don't count. A hop may only cross the void that it's in, and leaving that can take several times as much, so the lowest doesn't show how mobile it is. It starts beside its cell's widest void, so the barriers to leaving that are probably higher than those between narrower places. A hop's barrier is r²SCAN's highest saddle over the start, with no zero-point energy or correction for images. Where it has several, those within 0.1 eV of that one were tested too, and some lower ones, as where its prefactor is large. Its rate adds the waiting time over any of them that lengthens the wait by a quarter or more in some method. An untested one may still be the slowest. A rate is along that one way, and counts no time in any minimum but the start. A hop's end may fall further. A single hop may be undone, so these aren't the activation energies of diffusion. Climbing-image nudged elastic bands (NEBs) ran towards the likeliest neighbouring minima. A saddle was sought at each hump, and any that converged was relaxed down both sides, until saddles, or NEBs with no hump, joined the two ends, or a few rounds had run. The lowest hops found are given, with each sort of end in turn. Rates are from harmonic transition-state theory with quantum modes and no thermal expansion, times Skodje and Truhlar's tunnelling factor for a parabolic barrier. A prefactor is one saddle's rate divided by exp(−barrier/kT), so it includes the zero-point energy, which the barrier leaves out. Every method's rate has r²SCAN's prefactor, in which any other mode within 15 cm⁻¹ of zero counts as 15. The modes are the whole cell's, at the lower cutoff. Structures and charges are r²SCAN's. A way that was still unjoined after a few rounds of NEBs was dropped, unless those put it under every joined hop, in which case more were run. In, Ga and Zn count as bonded to O, F or N within 2.65, 2.35 and 2.5 Å, and to Cl within 0.35 more. Two anions are bonded within 2.1 Å, or 2.3 with Cl. A metal's count of O leaves out an added O₂. Its bond to O is broken or made if it passes that length by 0.15 Å on both sides.", "film's_making": "The film is modelled by 7 cubic, periodic and stoichiometric cells of 174 atoms, with no surface and no hydrogen of their own. A learned potential cooled each from a melt, at 10 K/ps from 1,900 to 700 K, at no pressure. 1 more of this film's cells was dropped for beginning to crystallise. r²SCAN relaxed the cells to zero pressure, though a cube keeps a shear stress of about 1 GPa, and aged them: it put a vacancy (neutral, and +2) or a proton at each O, or a hydride beside each metal atom, relaxed, undid that and relaxed again, and kept any form that was over 0.04 eV lower with no O–O or metal–metal bond. A wider search can still find lower ones. A sputtered or ALD film isn't made so, and its structure may differ.", "known_errors": "At 14 sites of seven such defects in two compositions, r²SCAN's search was repeated with about twice the starts and paths. Two, of F and Cl in an O's place, found lower starts and hadn't ended. Of the others' 14 lowest barriers, eight stayed within 0.05 eV, and six fell, by 3 to 23%, so a lower hop is often missed. Converged again in cells four times as large, in r²SCAN at the lower cutoff, 13 barriers moved by 0.06 eV (root mean square; 4% of their mean), and one of them by about 20%. Another, which moves 26 atoms, didn't converge there. At the same structures, 94 r²SCAN barriers, none of them O₂'s, differed in VASP by 0.05 eV (root mean square; 4% of their mean), and the oxide ion's by 9%. Against the RPA at the same structures, 131 barriers of F, Cl, N₂ and the oxide ion differed by 8% in r²SCAN, 4% in HSE06, 5% in DD-PBE0 and 14% in HISS (root mean squares, over their mean of 1.3 eV). These defects' prefactors weren't tested, and nor was the harmonic approximation.", "lab_check": "We know of no measured barrier or rate that is surely this defect's, so these values are unchecked.", "cell": {"atoms": "In48 Ga12 Zn12 O102", "side_Å": 13.17, "film's_density_g/cm³": 6.37}, "site": "cell 6, site 121, an O that was chosen beside its cell's widest void", "charges": [{"charge": "0", "start": {"it_is": "an N₂ molecule", "bonds": ["N–N at 1.094 Å"], "its_anions": [{"atom": "N", "its_metals_(and_how_many_O_each_has)": "In at 2.41 Å (4 O)", "Bader_charge_e": -0.12}, {"atom": "N", "its_metals_(and_how_many_O_each_has)": "none", "Bader_charge_e": 0.02}]}, "search": "12 relaxations at neighbouring places, 17 NEBs and 7 saddles, some of which may be the same", "hops": [{"hop": "N₂ moves to another place", "its_move_Å": 3.61, "saddles_on_the_way": 4, "film's_change": {"furthest_move": "N by 3.87 Å", "move_over_0.5_Å": "2 N, 3 In and 1 O", "bonds_broken": "4 In–O", "bonds_made": "5 In–O"}, "saddle": {"its_unstable_mode_moves_most": "N", "bonds": ["N–N at 1.102 Å"], "its_anions": [{"atom": "N", "its_metals_(and_how_many_O_each_has)": "none", "Bader_charge_e": -0.04}, {"atom": "N", "its_metals_(and_how_many_O_each_has)": "In at 2.47 Å (6 O)", "Bader_charge_e": -0.14}], "atoms_within_3.5_Å_of_the_moving_N_xyz": "N 0.00 0.00 0.00; N 0.39 1.00 -0.27; O 0.86 -1.57 -1.40; O -2.31 -0.72 1.10; O -0.34 1.27 2.33; In 0.67 -0.55 2.53; O 0.46 -2.31 1.43; In -1.46 -2.34 0.22; In 1.88 -0.04 -2.22; O -1.86 2.03 -0.99; O 0.13 0.99 -2.85; In -0.91 2.80 0.81; O 2.55 0.43 2.08; O 2.99 1.26 -0.71; In 1.75 -2.82 -0.10; In -3.38 0.91 0.07", "imaginary_wavenumber_cm⁻¹": 122}, "end": {"it_is": "an N₂ molecule", "bonds": ["N–N at 1.102 Å"], "its_anions": [{"atom": "N", "its_metals_(and_how_many_O_each_has)": "In at 2.45 Å (5 O)", "Bader_charge_e": -0.09}, {"atom": "N", "its_metals_(and_how_many_O_each_has)": "In at 2.46 Å (6 O), In at 2.61 Å (5 O)", "Bader_charge_e": -0.1}]}, "end_over_the_start_eV": {"r²SCAN": 1.87, "HSE06": 1.98, "DD-PBE0": 1.98, "HISS": 2.05, "HSE06, relaxed": 1.97}, "barrier_eV": {"r²SCAN": 2.04, "HSE06": 2.1, "DD-PBE0": 2.1, "HISS": 2.11, "HSE06, relaxed": 2.12}, "barrier's_range_across_methods": {"eV": 0.07, "percent_of_their_mean": 3}, "zero-point_change_eV": 0.03, "rates": {"100 °C": {"prefactor_THz": 0.34, "log10_of_the_rate_per_second": {"r²SCAN": -16.0, "HSE06": -16.9, "DD-PBE0": -16.8, "HISS": -17.0, "HSE06, relaxed": -17.0}, "range_in_decades": 1.0}, "250 °C": {"prefactor_THz": 0.38, "log10_of_the_rate_per_second": {"r²SCAN": -8.1, "HSE06": -8.7, "DD-PBE0": -8.7, "HISS": -8.7, "HSE06, relaxed": -8.8}, "range_in_decades": 0.7}, "400 °C": {"prefactor_THz": 0.39, "log10_of_the_rate_per_second": {"r²SCAN": -3.7, "HSE06": -4.1, "DD-PBE0": -4.1, "HISS": -4.2, "HSE06, relaxed": -4.2}, "range_in_decades": 0.5}}}], "barriers_of_the_other_hops_that_were_found,_in_r²SCAN_at_the_lower_cutoff_eV": [2.11]}], "note_on_the_runs": "A run of rough relaxations has up to four, with the time of all and the steps of the longest.", "run_times": ["rough r²SCAN relaxations of a search, in our DFT code, 3 runs (176 atoms): 691 to 1,579 s each on 4 vCPUs (AMD EPYC, Intel Xeon).", "rough r²SCAN bands, with their saddles and descents, in our DFT code, 17 runs (176 atoms): 333 to 5,926 s each on 4 vCPUs (AMD EPYC, Intel Xeon).", "r²SCAN saddle search and single point, in our DFT code (176 atoms): 506 s on 8 vCPUs (Intel Xeon).", "single points in HSE06, DD-PBE0, HISS, with the search for lower states, in our DFT code, 2 runs (176 atoms): 46 to 61 s each on one H100.", "HSE06 saddle search and single point, in our DFT code (176 atoms): 64 s on one H100.", "r²SCAN relaxation and single point, in our DFT code (176 atoms): 407 s on 8 vCPUs (Intel Xeon).", "HSE06 relaxation and single point, in our DFT code (176 atoms): 27 s on one H100.", "the whole cell's rough r²SCAN force constants, by finite differences, in our DFT code, 2 runs (176 atoms): 240 to 270 s each on one H100."]}